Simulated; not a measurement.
{"formula": "Ti6VRh5", "space_group": "Immm", "property": "plasma frequency and Fermi velocity", "method": {"name": "r²SCAN", "program": "The DFT code and BoltzTraP2 26.3.1", "known_error": "In our tests on 28 metals, its plasma frequencies missed the measured ones by 13% in the median and were mostly too high, most of all in the magnets Fe and FeSn, at 1.7 and 2.6 times the measured."}, "notes": ["BoltzTraP2 interpolated the bands from 1331 irreducible k-points. The sums over the Fermi surface are at 300 K, without spin–orbit coupling. The plasma frequency is Drude's, unscreened. All electrons are taken to have one mean free path λ, which isn't calculated. Correlations that make electrons heavier are left out."], "structure": {"cell": {"a": 4.309, "b": 6.308, "c": 12.904}, "sites": [["Ti", "4g", 0, 0.2437, 0], ["Ti", "8l", 0, 0.2548, 0.3359], ["V", "2b", 0, 0.5, 0.5], ["Rh", "2c", 0.5, 0.5, 0], ["Rh", "4i", 0, 0, 0.1692], ["Rh", "4j", 0.5, 0, 0.3337]], "relaxed_in": "r²SCAN", "starting_structure": "a guess, made by putting other elements into a known structure and scaling its cell"}, "values": {"plasma_frequency_eV": 3.52, "rms_fermi_velocity_1e5_m_per_s": 3.27, "resistivity_times_mean_free_path_1e-16_ohm_m2": 14.1, "lowest_plasma_frequency_eV": 2.64, "highest_plasma_frequency_eV": 4.59, "resistivity_times_mean_free_path_along_best_axis_1e-16_ohm_m2": 8.5, "resistivity_times_mean_free_path_along_worst_axis_1e-16_ohm_m2": 24.4}, "ground_state": {"method": "r²SCAN", "program": "dft", "energy_above_hull_meV_per_atom": 0, "magnetic_order": "none"}, "notes_on_the_results": {"notes": ["The plasma frequency is 4.59 eV along b, 3.02 along a and 2.64 along c, with a root mean square of 3.52. On their own k-mesh, these sums have 0.65 states per eV and atom at the Fermi level.", "The resistivity times λ is 8.50 × 10⁻¹⁶ Ω m² along b, 18.6 along a and 24.4 along c, with a harmonic mean of 14.1."]}, "run_times": {"this_property": ["r²SCAN single point with band energies, 8 runs (12 atoms, 243 k-points): from 10 s (bands at 454 k-points) to 39 s (bands at 320 k-points) on 16 vCPUs, summing to 3.0 min.", "BoltzTraP2, band interpolation and Boltzmann transport, 4 runs (12 atoms): from 5 s (9 bands, 77 irreducible k-points) to 10 s (10 bands, 1,331 irreducible k-points) on 4 vCPUs (AMD EPYC), summing to 25 s.", "Together these used 49 vCPU-minutes."]}}